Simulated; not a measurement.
{"material": "Ia-3 Lu₂O₃(110) on Fm-3m HfO₂(110)", "family": "junctions of semiconductors and insulators", "design": {"substrate": "HfO2 Fm-3m", "film": "Lu2O3", "fit": 1}, "method": "One abrupt interface between two stoichiometric slabs in vacuum, at 0 K, with the film strained to the substrate. Indices are on the axes of each space group's standard setting. Each crystal was relaxed beforehand in r²SCAN+rVV10 in VASP. The learned potential PET-MAD ranked its faces and endings, and with D3 chose the arrangement, and but for magnetic metals and some other magnets set the film's thinning and inner displacements and each slab's far face, which DFT holds as they are. r²SCAN+rVV10 in our DFT code (PAW, 480 eV, dipole correction) relaxed up to 6 Å on each side of the interface, and the same atoms of each slab alone, for up to three pairs of endings. The values are those of the pair with the highest work of separation less the cost of its two cuts, which is the potential's less what the bare slabs gain in DFT. Band edges are those of the unstrained bulk crystals in HSE06, plus any spin–orbit shift from r²SCAN in VASP, lined up by the atoms' potentials in each slab's middle, and followed to the interface along any field there.", "check_against_measurements": {"summary": "The valence offsets were compared with published measurements on 103 pairs, whatever face was measured, and the conduction offsets on 40, many of them derived from measured gaps. They were 0.91 and 0.93 eV off (root mean square). Half of the valence offsets were within 0.38 eV, but 19 missed by over 1 eV, and the worst by 3.9 eV. Sorted afterwards, those with a face that is said to be made neutral by a partly filled plane, or with a warning of a field, did no better than predicting no change, and those with a gap of over 6 eV were about 1.2 eV off. The work and the dipole are unchecked. About a fifth of the library was added after this comparison: most of its magnets, ordered alloys and semimetals, every crystal of over 24 atoms, and those with Pr, Nd or a noble gas.", "properties": {"valence offset": {"bar": "missed, with a mean error in a change of 0.92 eV, against a bar of 0.35 and 1.76 for predicting no change", "least_change_taken_as_resolved": "0.95 eV"}, "conduction offset": {"bar": "missed, with a mean error in a change of 0.70 eV, against a bar of 0.35 and 1.42 for predicting no change", "least_change_taken_as_resolved": "0.95 eV"}}}, "warnings": ["The 4f electrons of Lu are held in the core, as for a trivalent atom, by pslibrary's PAW files with an added f projector that was set by agreement with VASP.", "Only those faces of Lu₂O₃ that have small cells were tried, so it may have one of lower energy.", "Nothing tests how far the two crystals would react in time, or whether this interface could be grown. Other faces, endings or oxygen contents can give very different values."], "caution": "Some of these results are doubtful; see the notes after them.", "substrate": {"formula": "HfO2", "space_group": "Fm-3m", "face": "(110)", "cells_in_the_ending": 1, "outer_planes_before_relaxing": "HfO₂, HfO₂ at 1.8 Å", "on_the_relaxed_bare_face": "each element's outermost atom lies at a depth of 0.0 Å for O and 0.3 Å for Hf", "hse06_gap_eV": 5.43, "r2scan_rvv10_gap_without_spin_orbit_coupling_eV": 4.29, "spin_orbit_coupling_included": true, "bare_ionisation_energy_eV": 6.62, "bare_electron_affinity_eV": 1.19}, "film": {"formula": "Lu2O3", "space_group": "Ia-3", "face": "(110)", "cells_in_the_ending": 1, "outer_planes_before_relaxing": "LuO₃, Lu₃O₂ at 0.4 Å, O at 0.6 Å, Lu₃O₃ at 2.0 Å", "on_the_relaxed_bare_face": "each element's outermost atom lies at a depth of 0.0 Å for O and 0.2 Å for Lu", "note": "The lattice lengths are the unstrained crystal's, and the bare levels the strained film's.", "hse06_gap_eV": 5.72, "r2scan_rvv10_gap_without_spin_orbit_coupling_eV": 4.64, "spin_orbit_coupling_included": true, "bare_ionisation_energy_eV": 6.2, "bare_electron_affinity_eV": 0.48}, "fit": "1 cell of Lu₂O₃(110) on 4 of HfO₂(110), with [1-11] along [1-1-1], in 71.8 Å² and 232 atoms; the film is strained by −1.6% and −1.6% in the plane and +1.6% along its normal", "values": {"valence_offset_eV": -0.4, "conduction_offset_eV": -0.11, "work_of_separation_J_per_m2": 3.53, "shortest_distance_across_A": 2.06, "interface_dipole_eV": -0.81, "alignment": "between types I and II, as the two conduction edges are nearly level"}, "standard_errors": {"work_of_separation_J_per_m2": 0.04, "valence_offset_eV": 0.01, "conduction_offset_eV": 0.01, "interface_dipole_eV": 0.1, "shortest_distance_across_A": 0.01}, "definitions": {"valence_offset_eV": "The film's valence edge less the substrate's.", "conduction_offset_eV": "The film's conduction edge less the substrate's.", "work_of_separation_J_per_m2": "The energy to part the interface into two relaxed slabs, with the film still strained.", "shortest_distance_across_A": "The shortest distance between an atom of the substrate and one of the film.", "interface_dipole_eV": "How far joining raises the film's levels against the substrate's, from where a common vacuum level puts them.", "standard_errors": "Rough allowances for tied endings, a field in a slab, charge in r²SCAN's bands or a semimetal's gap on the k-mesh. They aren't statistical, and leave out the method's own error."}, "search": ["the learned potential PET-MAD, with D3's dispersion, relaxed 32 placings of 2 pairs of endings, and has a work of separation of 3.44 J/m² for this one", "HfO₂ ends, before relaxing and in one cell of its face, in HfO₂, HfO₂ at 1.8 Å", "Lu₂O₃ ends, before relaxing and in one cell of its face, in LuO₃, Lu₃O₂ at 0.4 Å, O at 0.6 Å, Lu₃O₃ at 2.0 Å"], "other_endings": ["in the same DFT with Lu₂O₃ ending in Lu₃O₃, LuO₃ at 0.4 Å, LuO₃ at 1.8 Å, Lu₃O₂ at 2.2 Å, which ranks 0.07 J/m² behind: valence offset −0.38 eV, conduction offset −0.10 eV, dipole −1.01 eV and work of separation 3.45 J/m², with a bare ionisation energy of 5.99 eV for Lu₂O₃ and O–Hf nearest across (its joined cell's furthest atom, of O, moved 0.40 Å)", "another pair of endings ties with the first, in this ranking or in the potential's alone, so its values could have come first"], "bonding": "shortest distance across 2.06 Å (O–Hf, the film's atom first); contacts within 1.17 times their covalent radii and 0.7 Å of both atoms' shortest: O–Hf 8.4 per nm² at 2.06–2.30 Å, Lu–O 11.1 per nm² at 2.11–2.29 Å", "structure": {"cell_A": [[7.125, 5.038, 0.0], [-7.125, 5.038, 0.0], [0.0, 0.0, 50.4]], "symbols": "Hf O O Hf O O Hf O O Hf O O Hf O O Hf O O Hf O O Hf O O Hf O O Hf O O Hf O O Hf O O Hf O O Hf O O Hf O O Hf O O Hf O O Hf O O Hf O O Hf O O Hf O O Hf O O Hf O O Hf O O Hf O O Hf O O Hf O O Hf O O Hf O O Hf O O Hf O O Hf O O Hf O O Hf O O Hf O O Hf O O Hf O O Hf O O Hf O O Hf O O Hf O O Hf O O Hf O O Hf O O Lu O O O Lu Lu O O O Lu O Lu O O Lu Lu O O Lu O Lu O O O Lu Lu O O O Lu O Lu O O Lu Lu O O Lu O Lu O O O Lu Lu O O O Lu O Lu O O Lu Lu O O Lu O Lu O O O Lu Lu O O O Lu O Lu O O Lu Lu O O Lu O Lu O O O Lu Lu O O O Lu O Lu O O Lu Lu O O Lu O", "substrate_atoms": 132, "positions_from_the_learned_potential_A": [[0.0, 5.03, 7.15], [-1.78, 6.25, 6.9], [5.34, 3.82, 6.9], [-1.78, 7.55, 8.55], [0.0, 8.8, 8.72], [-3.56, 6.3, 8.72], [-3.56, 5.04, 10.58], [-1.78, 6.3, 10.5], [5.34, 3.78, 10.5], [-1.78, 7.56, 12.29], [3.56, 3.78, 12.29], [-0.0, 6.3, 12.29], [-3.56, 5.04, 14.07], [-1.78, 6.3, 14.07], [-1.78, 8.82, 14.07], [-1.78, 7.56, 15.85], [3.56, 3.78, 15.85], [-3.56, 6.3, 15.85], [-3.56, 5.04, 17.63], [-1.78, 6.3, 17.63], [-1.78, 8.82, 17.63], [-1.78, 7.56, 19.41], [3.56, 3.78, 19.41], [-3.56, 6.3, 19.41], [-3.54, 5.05, 21.2], [-1.74, 6.16, 21.24], [-1.91, 8.66, 21.24], [-1.83, 7.68, 23.06], [3.47, 4.02, 23.18], [-3.57, 6.5, 22.97], [-3.54, 5.0, 24.73], [-1.93, 6.2, 25.04], [-1.72, 8.75, 24.84], [-3.56, 5.03, 7.15], [-5.34, 6.25, 6.9], [1.78, 3.82, 6.9], [1.78, 2.52, 8.55], [3.56, 3.76, 8.72], [0.0, 1.26, 8.72], [7.12, 5.04, 10.58], [1.78, 1.26, 10.5], [1.78, 3.78, 10.5], [1.78, 2.52, 12.29], [-0.0, 3.78, 12.29], [-3.56, 6.3, 12.29], [0.0, 0.0, 14.07], [1.78, 1.26, 14.07], [1.78, 3.78, 14.07], [1.78, 2.52, 15.85], [0.0, 3.78, 15.85], [0.0, 1.26, 15.85], [0.0, 0.0, 17.63], [1.78, 1.26, 17.63], [1.78, 3.78, 17.63], [1.78, 2.52, 19.41], [-0.0, 3.78, 19.41], [-0.0, 1.26, 19.41], [0.04, 10.02, 21.14], [-5.4, 6.17, 21.28], [1.87, 3.61, 21.23], [1.78, 2.61, 23.08], [0.06, 4.02, 22.92], [0.07, 1.52, 23.36], [-0.01, 10.04, 24.83], [-5.12, 6.19, 25.07], [1.53, 3.73, 25.0], [3.56, 5.03, 7.15], [1.78, 6.25, 6.9], [-5.34, 3.82, 6.9], [1.78, 7.55, 8.55], [-3.56, 3.76, 8.72], [0.0, 6.3, 8.72], [-0.0, 5.04, 10.58], [1.78, 6.3, 10.5], [-5.34, 3.78, 10.5], [1.78, 7.56, 12.29], [0.0, 8.82, 12.29], [3.56, 6.3, 12.29], [0.0, 5.04, 14.07], [1.78, 6.3, 14.07], [1.78, 8.82, 14.07], [1.78, 7.56, 15.85], [0.0, 8.82, 15.85], [0.0, 6.3, 15.85], [0.0, 5.04, 17.63], [1.78, 6.3, 17.63], [1.78, 8.82, 17.63], [1.78, 7.56, 19.41], [0.0, 8.82, 19.41], [0.0, 6.3, 19.41], [-0.04, 4.98, 21.12], [1.65, 6.15, 21.22], [1.84, 8.69, 21.22], [1.81, 7.54, 22.98], [-0.1, 9.07, 22.94], [-0.07, 6.57, 23.23], [-0.0, 5.16, 24.73], [1.97, 6.19, 24.69], [1.73, 8.76, 24.63], [0.0, 10.07, 7.15], [5.34, 6.25, 6.9], [-1.78, 3.82, 6.9], [-1.78, 2.52, 8.55], [0.0, 3.76, 8.72], [3.56, 6.3, 8.72], [3.56, 5.04, 10.58], [-1.78, 1.26, 10.5], [-1.78, 3.78, 10.5], [-1.78, 2.52, 12.29], [-3.56, 3.78, 12.29], [-0.0, 1.26, 12.29], [3.56, 5.04, 14.07], [5.34, 6.3, 14.07], [-1.78, 3.78, 14.07], [-1.78, 2.52, 15.85], [-3.56, 3.78, 15.85], [3.56, 6.3, 15.85], [3.56, 5.04, 17.63], [5.34, 6.3, 17.63], [-1.78, 3.78, 17.63], [-1.78, 2.52, 19.41], [-3.56, 3.78, 19.41], [3.56, 6.3, 19.41], [3.54, 5.06, 21.24], [5.49, 6.15, 21.27], [-1.8, 3.63, 21.19], [-1.75, 2.5, 23.02], [-3.42, 3.96, 23.04], [3.57, 6.61, 22.62], [3.54, 4.83, 25.11], [5.06, 6.17, 24.7], [-1.51, 3.69, 24.86], [-0.3, 4.87, 43.43], [5.54, 4.08, 43.5], [1.76, 8.37, 43.46], [-2.02, 6.1, 43.44], [-3.57, 4.59, 43.23], [3.58, 4.66, 43.2], [-5.03, 6.07, 43.09], [-1.67, 3.38, 43.14], [1.62, 3.97, 43.34], [-6.82, 4.88, 43.02], [3.53, 6.19, 41.82], [-1.58, 7.47, 41.89], [0.16, 5.98, 41.71], [-0.17, 1.44, 41.55], [1.73, 2.47, 41.62], [1.79, 7.48, 41.52], [3.7, 3.47, 41.46], [-3.72, 3.91, 41.2], [-1.97, 2.48, 41.22], [0.08, 8.79, 41.18], [3.33, 4.97, 39.87], [-5.12, 6.12, 39.81], [-1.88, 6.61, 39.83], [1.46, 3.78, 39.74], [-0.0, 5.36, 39.62], [0.02, 0.26, 39.64], [-1.46, 3.79, 39.53], [1.9, 6.55, 39.47], [5.12, 6.08, 39.46], [-3.34, 5.02, 39.39], [-0.05, 8.81, 38.1], [1.99, 2.5, 38.04], [3.72, 3.94, 38.02], [-3.72, 3.48, 37.86], [-1.78, 7.51, 37.78], [-1.78, 2.48, 37.78], [0.16, 1.48, 37.71], [-0.15, 6.04, 37.55], [1.57, 7.48, 37.53], [-3.51, 6.22, 37.46], [6.9, 4.99, 36.2], [-1.56, 3.88, 36.11], [1.67, 3.42, 36.09], [5.02, 6.2, 36.04], [3.56, 4.63, 35.94], [-3.57, 4.68, 35.95], [2.1, 6.2, 35.84], [-1.68, 8.46, 35.8], [1.55, 8.92, 35.78], [0.22, 5.0, 35.69], [-3.62, 6.21, 34.43], [-1.57, 2.45, 34.36], [0.16, 1.01, 34.34], [-0.16, 6.52, 34.18], [1.78, 7.51, 34.11], [1.78, 2.48, 34.1], [-3.4, 3.47, 34.03], [3.4, 3.94, 33.87], [-2.0, 7.54, 33.85], [0.05, 3.78, 33.78], [-3.78, 4.99, 32.52], [2.01, 6.1, 32.43], [-1.89, 1.53, 32.42], [1.45, 8.82, 32.37], [0.0, 0.31, 32.27], [0.0, 5.31, 32.27], [-1.46, 8.82, 32.17], [1.88, 1.52, 32.12], [-2.0, 6.1, 32.1], [3.78, 5.0, 32.01], [-0.06, 3.8, 30.74], [2.01, 7.54, 30.65], [-3.39, 3.96, 30.66], [3.4, 3.47, 30.5], [-1.77, 2.48, 30.42], [-1.79, 7.51, 30.38], [0.16, 6.53, 30.32], [-0.16, 0.99, 30.2], [1.55, 2.46, 30.17], [3.62, 6.21, 30.08], [-0.21, 5.04, 28.76], [-1.59, 8.93, 28.7], [1.76, 8.39, 28.67], [-2.07, 6.22, 28.59], [-3.54, 4.65, 28.58], [3.54, 4.68, 28.57], [-5.04, 6.19, 28.5], [-1.63, 3.39, 28.43], [1.53, 3.88, 28.43], [-6.88, 4.92, 28.36], [3.52, 6.11, 26.92], [-1.58, 7.51, 26.78], [0.15, 5.94, 26.73], [-0.17, 1.29, 26.7], [1.69, 2.45, 26.75], [1.82, 7.52, 26.49], [3.61, 3.44, 26.67], [-3.61, 3.99, 26.53], [-1.96, 2.43, 26.5], [0.11, 8.8, 26.56]], "relaxed_positions_A": [[0.0, 5.03, 7.15], [-1.78, 6.25, 6.9], [5.34, 3.82, 6.9], [-1.78, 7.55, 8.55], [0.0, 8.8, 8.72], [-3.56, 6.3, 8.72], [-3.56, 5.04, 10.58], [-1.78, 6.3, 10.5], [5.34, 3.78, 10.5], [-1.78, 7.56, 12.29], [3.56, 3.78, 12.29], [0.0, 6.3, 12.29], [-3.56, 5.04, 14.07], [-1.78, 6.3, 14.07], [-1.78, 8.82, 14.07], [-1.78, 7.56, 15.85], [3.56, 3.78, 15.85], [-3.56, 6.3, 15.85], [-3.56, 5.04, 17.63], [-1.78, 6.3, 17.63], [-1.78, 8.82, 17.63], [-1.78, 7.56, 19.41], [3.56, 3.78, 19.41], [-3.56, 6.3, 19.41], [-3.54, 5.05, 21.21], [-1.74, 6.16, 21.23], [-1.91, 8.66, 21.24], [-1.83, 7.67, 23.08], [3.47, 4.01, 23.18], [-3.58, 6.49, 22.96], [-3.54, 4.99, 24.72], [-1.93, 6.21, 25.01], [-1.72, 8.75, 24.85], [-3.56, 5.03, 7.15], [-5.34, 6.25, 6.9], [1.78, 3.82, 6.9], [1.78, 2.52, 8.55], [3.56, 3.76, 8.72], [0.0, 1.26, 8.72], [7.12, 5.04, 10.58], [1.78, 1.26, 10.5], [1.78, 3.78, 10.5], [1.78, 2.52, 12.29], [0.0, 3.78, 12.29], [-3.56, 6.3, 12.29], [0.0, 0.0, 14.07], [1.78, 1.26, 14.07], [1.78, 3.78, 14.07], [1.78, 2.52, 15.85], [0.0, 3.78, 15.85], [0.0, 1.26, 15.85], [0.0, 0.0, 17.63], [1.78, 1.26, 17.63], [1.78, 3.78, 17.63], [1.78, 2.52, 19.41], [0.0, 3.78, 19.41], [0.0, 1.26, 19.41], [0.04, 10.03, 21.16], [-5.39, 6.17, 21.26], [1.87, 3.61, 21.23], [1.77, 2.6, 23.08], [0.06, 4.0, 22.93], [0.08, 1.48, 23.3], [-0.01, 10.04, 24.82], [-5.12, 6.19, 25.04], [1.52, 3.72, 25.0], [3.56, 5.03, 7.15], [1.78, 6.25, 6.9], [-5.34, 3.82, 6.9], [1.78, 7.55, 8.55], [-3.56, 3.76, 8.72], [0.0, 6.3, 8.72], [-0.0, 5.04, 10.58], [1.78, 6.3, 10.5], [-5.34, 3.78, 10.5], [1.78, 7.56, 12.29], [0.0, 8.82, 12.29], [3.56, 6.3, 12.29], [0.0, 5.04, 14.07], [1.78, 6.3, 14.07], [1.78, 8.82, 14.07], [1.78, 7.56, 15.85], [0.0, 8.82, 15.85], [0.0, 6.3, 15.85], [0.0, 5.04, 17.63], [1.78, 6.3, 17.63], [1.78, 8.82, 17.63], [1.78, 7.56, 19.41], [0.0, 8.82, 19.41], [0.0, 6.3, 19.41], [-0.04, 4.98, 21.13], [1.66, 6.14, 21.2], [1.84, 8.69, 21.22], [1.8, 7.53, 22.98], [-0.1, 9.04, 22.94], [-0.07, 6.54, 23.19], [-0.0, 5.17, 24.73], [1.97, 6.19, 24.68], [1.73, 8.76, 24.62], [0.0, 10.07, 7.15], [5.34, 6.25, 6.9], [-1.78, 3.82, 6.9], [-1.78, 2.52, 8.55], [0.0, 3.76, 8.72], [3.56, 6.3, 8.72], [3.56, 5.04, 10.58], [-1.78, 1.26, 10.5], [-1.78, 3.78, 10.5], [-1.78, 2.52, 12.29], [-3.56, 3.78, 12.29], [0.0, 1.26, 12.29], [3.56, 5.04, 14.07], [5.34, 6.3, 14.07], [-1.78, 3.78, 14.07], [-1.78, 2.52, 15.85], [-3.56, 3.78, 15.85], [3.56, 6.3, 15.85], [3.56, 5.04, 17.63], [5.34, 6.3, 17.63], [-1.78, 3.78, 17.63], [-1.78, 2.52, 19.41], [-3.56, 3.78, 19.41], [3.56, 6.3, 19.41], [3.55, 5.05, 21.25], [5.48, 6.15, 21.26], [-1.8, 3.63, 21.18], [-1.75, 2.49, 23.02], [-3.41, 3.95, 23.04], [3.57, 6.61, 22.62], [3.53, 4.82, 25.11], [5.07, 6.17, 24.68], [-1.5, 3.69, 24.87], [-0.3, 4.85, 43.34], [5.54, 4.07, 43.41], [1.76, 8.36, 43.37], [-2.02, 6.09, 43.34], [-3.57, 4.58, 43.13], [3.58, 4.65, 43.1], [-5.03, 6.06, 43.0], [-1.67, 3.37, 43.04], [1.62, 3.95, 43.24], [-6.82, 4.87, 42.93], [3.52, 6.18, 41.72], [-1.58, 7.46, 41.79], [0.15, 5.96, 41.62], [-0.17, 1.42, 41.45], [1.73, 2.46, 41.53], [1.79, 7.46, 41.43], [3.7, 3.45, 41.37], [-3.72, 3.9, 41.11], [-1.98, 2.46, 41.12], [0.08, 8.77, 41.09], [3.33, 4.96, 39.77], [-5.12, 6.11, 39.72], [-1.88, 6.59, 39.73], [1.46, 3.77, 39.64], [-0.01, 5.34, 39.53], [0.02, 0.25, 39.55], [-1.46, 3.77, 39.43], [1.9, 6.54, 39.38], [5.12, 6.06, 39.36], [-3.34, 5.01, 39.29], [-0.05, 8.8, 38.01], [1.99, 2.49, 37.94], [3.71, 3.93, 37.92], [-3.73, 3.46, 37.77], [-1.78, 7.5, 37.69], [-1.79, 2.46, 37.69], [0.15, 1.46, 37.61], [-0.16, 6.03, 37.45], [1.57, 7.47, 37.43], [-3.52, 6.2, 37.36], [6.9, 4.98, 36.11], [-1.56, 3.87, 36.01], [1.67, 3.41, 36.0], [5.01, 6.19, 35.95], [3.56, 4.62, 35.85], [-3.57, 4.67, 35.85], [2.1, 6.18, 35.75], [-1.68, 8.44, 35.7], [1.55, 8.91, 35.69], [0.21, 4.98, 35.59], [-3.62, 6.19, 34.33], [-1.57, 2.44, 34.27], [0.16, 0.99, 34.25], [-0.17, 6.51, 34.09], [1.78, 7.5, 34.01], [1.78, 2.46, 34.01], [-3.41, 3.45, 33.94], [3.4, 3.93, 33.77], [-2.0, 7.52, 33.76], [0.04, 3.76, 33.69], [-3.78, 4.97, 32.43], [2.01, 6.09, 32.34], [-1.89, 1.52, 32.32], [1.45, 8.81, 32.28], [-0.0, 0.3, 32.18], [0.0, 5.3, 32.17], [-1.46, 8.81, 32.08], [1.88, 1.51, 32.02], [-2.01, 6.09, 32.01], [3.78, 4.98, 31.92], [-0.07, 3.79, 30.66], [2.01, 7.51, 30.59], [-3.4, 3.92, 30.59], [3.4, 3.45, 30.42], [-1.77, 2.47, 30.36], [-1.79, 7.5, 30.32], [0.15, 6.52, 30.25], [-0.16, 1.0, 30.13], [1.54, 2.45, 30.11], [3.63, 6.19, 30.01], [-0.23, 5.02, 28.72], [-1.59, 8.91, 28.65], [1.76, 8.39, 28.62], [-2.08, 6.2, 28.55], [-3.54, 4.64, 28.54], [3.54, 4.64, 28.53], [-5.04, 6.17, 28.45], [-1.65, 3.4, 28.38], [1.52, 3.87, 28.37], [-6.87, 4.91, 28.32], [3.51, 6.1, 26.9], [-1.57, 7.51, 26.77], [0.15, 5.97, 26.72], [-0.17, 1.3, 26.68], [1.7, 2.44, 26.73], [1.82, 7.52, 26.48], [3.61, 3.41, 26.66], [-3.61, 3.95, 26.51], [-1.97, 2.41, 26.49], [0.12, 8.79, 26.53]], "largest_force_eV_per_A": 0.013}, "notes_on_the_results": {"known_limit": "Where our DFT code holds a lanthanide's 4f shell in the core, it uses pslibrary's PAW files with an added f projector. That projector was set by agreement with VASP, so a repeat in VASP isn't wholly independent. Our DFT code often warns that a k-mesh, which is shifted off Γ, lacks the crystal's symmetry. For 107 bulk crystals with that warning, the HSE06 gaps were within 0.1 eV of VASP's. Its effect on the slabs is untested. "}, "run_times": ["structure search with the learned potential PET-MAD and D3 (232 atoms): 1,005 s on 16 vCPUs (AMD EPYC).", "r²SCAN+rVV10 potentials and edges of a bulk crystal in our DFT code (3 atoms): 7 s on 16 vCPUs (Intel Xeon).", "HSE06 band edges of a bulk crystal in our DFT code (3 atoms): 8 s on 16 vCPUs (Intel Xeon).", "r²SCAN+rVV10 potentials and edges of a bulk crystal in our DFT code (40 atoms): 13 s on 16 vCPUs (AMD EPYC).", "HSE06 band edges of a bulk crystal in our DFT code (40 atoms): 102 s on 60 vCPUs (AMD EPYC).", "r²SCAN+rVV10 relaxation of a slab in our DFT code, 6 runs (100 to 232 atoms): 202 to 4,143 s each on 16 vCPUs (Intel Xeon).", "r²SCAN+rVV10 single point of a slab in our DFT code, 2 runs (232 atoms): 1,920 to 2,521 s each on 60 vCPUs (Intel Xeon).", "r²SCAN+rVV10 relaxation of a slab in our DFT code (132 atoms): 98 s on 16 vCPUs (AMD EPYC).", "r²SCAN+rVV10 single point of a slab in our DFT code (132 atoms): 161 s on 16 vCPUs (AMD EPYC).", "r²SCAN+rVV10 single point of a slab in our DFT code, 2 runs (100 atoms): 158 to 173 s each on 16 vCPUs (AMD EPYC)."]}